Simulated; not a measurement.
{"formula": "Y2Ni2Te", "space_group": "P-6m2", "property": "orbital make-up of the electronic states", "method": {"name": "r²SCAN, with Löwdin's projections of the states", "program": "our DFT code", "known_error": "In our tests on 61 crystals, our DFT code and VASP agreed within 0.05 eV on a centre and 1 point on a share nine times in ten, but another choice of orbitals often changes a share by 10 to 60% of itself, and typically moves a centre by 0.1 eV, or by 0.3 for an early metal's d and 0.7 for a metal's p."}, "notes": ["Our DFT code projects the states on free atoms' orbitals, made orthogonal by Löwdin's method, and our own script averages over energy, so counts and shares are approximate.", "A shell's centre is the mean energy of the middle 80% of its filled states, over all its element's atoms, and its marks are the means around their 10% and 90% points. Its count includes its share of the bonds, so a formally empty shell has one too.", "Energies are from the Fermi level, and states are counted down to −12 eV, or −17 for Y 4d, Te 5s and Te 5p. A shell may have gaps between its marks, so its centre is a mean and needn't be a level. Weight in a distant band can pull a mark far out, and the centre too.", "Densities of states are of both spins, and are converged to about 5%, except beside narrow peaks and in dips. Those at the Fermi level are averaged over about 0.1 eV, so beside a steep edge they take in its tail.", "The rest of the states lies in shells that aren't named, such as most elements' outer s, or in no orbital, as between the atoms. Most metals' empty p shells aren't projected on, so their neighbours' counts and shares take in part of that weight.", "The d shell of Y is wide enough to take in part of the neighbours' states, so its weight in the filled states and at the Fermi level can be too high.", "These states are calculated without spin–orbit coupling, which would split Te 5p."], "caution": "The crystal's structure or ground state is in some doubt; see the notes after the results.", "structure": {"cell": {"a": 4.003, "c": 7.993}, "sites": [["Y", "2g", 0, 0, 0.2301], ["Ni", "1c", "1/3", "2/3", 0], ["Ni", "1e", "2/3", "1/3", 0], ["Te", "1d", "1/3", "2/3", 0.5]], "relaxed_in": "r²SCAN", "starting_structure": "a guess, made by putting other elements into another crystal's structure, and relaxing or resizing it with learned potentials"}, "values": {"filled_shells": {"Y 4d": {"electrons_per_atom": 2.1, "centre_eV": -2.64, "lower_mark_eV": -5.7, "upper_mark_eV": -0.4}, "Ni 3d": {"electrons_per_atom": 8.8, "centre_eV": -2.2, "lower_mark_eV": -3.4, "upper_mark_eV": -0.9}, "Te 5s": {"electrons_per_atom": 1.7, "centre_eV": -11.75, "lower_mark_eV": -12.2, "upper_mark_eV": -10.4}, "Te 5p": {"electrons_per_atom": 4.6, "centre_eV": -3.33, "lower_mark_eV": -4.8, "upper_mark_eV": -1.7}}, "states_at_the_fermi_level_per_eV_per_atom": 0.94, "mean_states_per_eV_per_atom_in_ranges_from_the_fermi_level": {"−1.5 to 0 eV": 0.8, "−0.3 to 0 eV": 0.57, "0 to 0.3 eV": 0.89, "0 to 1.5 eV": 0.83}, "shares_at_the_fermi_level_percent": {"Y 4d": 42, "Ni 3d": 39, "Te 5p": 2, "the rest": 17}, "states_at_the_fermi_level_per_eV_per_atom_of_its_element": {"Y 4d": 0.98, "Ni 3d": 0.92, "Te 5s": 0.013, "Te 5p": 0.1}}, "ground_state": {"method": "r²SCAN", "program": "our DFT code", "energy_above_hull_meV_per_atom": 15, "magnetic_order": "ferromagnetic", "kind_of_order_is_decided_in_this_method": false}, "notes_on_the_results": {"notes": ["Within 1.5 eV of the Fermi level the density of states, per eV and atom and averaged over about 0.1 eV, is highest (1.52) at −1.45 eV. Within 1.5 eV of the Fermi level it is lowest (0.35) at −0.50 eV.", "The remaining notes are on the crystal's structure and ground state.", "The magnetic order is undecided, since the lowest states are too close to rank with confidence. DFT often gives a metal weak moments that the real one lacks, so this one's may not be real."]}, "run_times": {"this_property": ["Our DFT code, r²SCAN single point with density of states (5 atoms, 500 k-points, 3,249-point k-mesh for the density of states, spin-polarised): 35 s on 16 vCPUs (AMD EPYC)."]}}